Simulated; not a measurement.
{"material": "Pmc2₁ AlGaN₂(010) [wurtzite (10-10)] on I4/mmm Sr₄As₂O(001)", "family": "junctions of semiconductors and insulators", "design": {"substrate": "Sr4As2O", "film": "AlGaN2", "fit": 1}, "method": "One abrupt interface between two stoichiometric slabs in vacuum, at 0 K, with the film strained to the substrate. Indices are on the axes of each space group's standard setting. Each crystal was relaxed beforehand in r²SCAN+rVV10 in VASP. The learned potential PET-MAD ranked its faces and endings, and with D3 chose the arrangement, and but for magnetic metals and some other magnets set the film's thinning and inner displacements and each slab's far face, which DFT holds as they are. r²SCAN+rVV10 in our DFT code (PAW, 480 eV, dipole correction) relaxed up to 6 Å on each side of the interface, and the same atoms of each slab alone, for up to three pairs of endings. The values are those of the pair with the highest work of separation less the cost of its two cuts, which is the potential's less what the bare slabs gain in DFT. Band edges are those of the unstrained bulk crystals in HSE06, plus any spin–orbit shift from r²SCAN in VASP, lined up by the atoms' potentials in each slab's middle, and followed to the interface along any field there.", "check_against_measurements": {"summary": "The valence offsets were compared with published measurements on 103 pairs, whatever face was measured, and the conduction offsets on 40, many of them derived from measured gaps. They were 0.91 and 0.93 eV off (root mean square). Half of the valence offsets were within 0.38 eV, but 19 missed by over 1 eV, and the worst by 3.9 eV. Sorted afterwards, those with a face that is said to be made neutral by a partly filled plane, or with a warning of a field, did no better than predicting no change, and those with a gap of over 6 eV were about 1.2 eV off. The work and the dipole are unchecked. About a fifth of the library was added after this comparison: most of its magnets, ordered alloys and semimetals, every crystal of over 24 atoms, and those with Pr, Nd or a noble gas.", "properties": {"valence offset": {"bar": "missed, with a mean error in a change of 0.92 eV, against a bar of 0.35 and 1.76 for predicting no change", "least_change_taken_as_resolved": "0.95 eV"}, "conduction offset": {"bar": "missed, with a mean error in a change of 0.70 eV, against a bar of 0.35 and 1.42 for predicting no change", "least_change_taken_as_resolved": "0.95 eV"}}}, "known_limit": "Our DFT code often warns that a k-mesh, which is shifted off Γ, lacks the crystal's symmetry. For 107 bulk crystals with that warning, the HSE06 gaps were within 0.1 eV of VASP's. Its effect on the slabs is untested.", "warnings": ["Under this face, AlGaN₂'s ordered cell has planes with unlike shares of Ga and Al, where a random alloy's are alike. So its bare levels and the values belong to this ordering and ending, and needn't be the alloy's.", "AlGaN₂ is a small ordered cell, which stands for a crystal whose mixed atoms are usually disordered. Its gap and band edges may differ from a random one's by a few tenths of an eV.", "Nothing tests how far the two crystals would react in time, or whether this interface could be grown. Other faces, endings or oxygen contents can give very different values."], "substrate": {"formula": "Sr4As2O", "space_group": "I4/mmm", "lattice_lengths_A": [4.839, 4.839, 16.302], "face": "(001)", "cells_in_the_ending": 1, "outer_planes_before_relaxing": "Sr, As at 0.6 Å, Sr₂O at 2.8 Å", "on_the_relaxed_bare_face": "each element's outermost atom lies at a depth of 0.0 Å for Sr, 0.5 Å for As and 2.6 Å for O", "hse06_gap_eV": 1.75, "r2scan_rvv10_gap_without_spin_orbit_coupling_eV": 1.52, "spin_orbit_coupling_included": true, "bare_ionisation_energy_eV": 3.72, "bare_electron_affinity_eV": 1.98}, "film": {"formula": "AlGaN2", "space_group": "Pmc2_1", "lattice_lengths_A": [3.141, 5.435, 5.088], "face": "(010)", "cells_in_the_ending": 1, "outer_planes_before_relaxing": "GaN, AlN at 0.9 Å, AlN at 2.7 Å", "on_the_relaxed_bare_face": "each element's outermost atom lies at a depth of 0.0 Å for N, 0.2 Å for Ga and 0.8 Å for Al", "note": "The lattice lengths are the unstrained crystal's, and the bare levels the strained film's.", "hse06_gap_eV": 4.39, "r2scan_rvv10_gap_without_spin_orbit_coupling_eV": 3.55, "spin_orbit_coupling_included": true, "bare_ionisation_energy_eV": 6.72, "bare_electron_affinity_eV": 2.33}, "fit": "3 cells of AlGaN₂(010) on 2 of Sr₄As₂O(001), with [001] along [010], in 46.8 Å² and 138 atoms; the film is strained by +2.7% and −4.9% in the plane and +0.7% along its normal", "values": {"valence_offset_eV": -0.9, "conduction_offset_eV": 1.74, "work_of_separation_J_per_m2": 1.75, "shortest_distance_across_A": 2.43, "interface_dipole_eV": 2.1, "alignment": "straddling (type I), with the lower conduction edge in Sr₄As₂O and the higher valence edge in Sr₄As₂O"}, "standard_errors": {}, "definitions": {"valence_offset_eV": "The film's valence edge less the substrate's.", "conduction_offset_eV": "The film's conduction edge less the substrate's.", "work_of_separation_J_per_m2": "The energy to part the interface into two relaxed slabs, with the film still strained.", "shortest_distance_across_A": "The shortest distance between an atom of the substrate and one of the film.", "interface_dipole_eV": "How far joining raises the film's levels against the substrate's, from where a common vacuum level puts them."}, "search": ["the learned potential PET-MAD, with D3's dispersion, relaxed 32 placings, and has a work of separation of 1.86 J/m² for this one", "Sr₄As₂O ends, before relaxing and in one cell of its face, in Sr, As at 0.6 Å, Sr₂O at 2.8 Å", "AlGaN₂ ends, before relaxing and in one cell of its face, in GaN, AlN at 0.9 Å, AlN at 2.7 Å", "AlGaN₂'s indices are on its ordered cell's axes, and its (010) is the (10-10) face of its parent wurtzite"], "other_endings": [], "bonding": "shortest distance across 2.43 Å (N–Sr, the film's atom first); contacts within 1.17 times their covalent radii and 0.7 Å of both atoms' shortest: N–Sr 8.5 per nm² at 2.43–2.98 Å, Ga–As 2.1 per nm² at 2.60 Å, Al–Sr 4.3 per nm² at 3.03–3.04 Å", "structure": {"cell_A": [[4.839, 0.0, 0.0], [0.0, 9.678, 0.0], [0.0, 0.0, 57.6]], "symbols": "Sr As Sr Sr O As Sr Sr As Sr Sr O As Sr Sr As Sr Sr O As Sr Sr As Sr Sr O As Sr Sr As Sr Sr O As Sr Sr As Sr Sr O As Sr Ga N Al N N Al N Ga Ga N Al N N Al N Ga Ga N Al N N Al N Ga Ga N Al N N Al N Ga Ga N Al N N Al N Ga Ga N Al N N Al N Ga Ga N Al N N Al N Ga Ga N Al N N Al N Ga Ga N Al N N Al N Ga Ga N Al N N Al N Ga Ga N Al N N Al N Ga Ga N Al N N Al N Ga", "substrate_atoms": 42, "positions_from_the_learned_potential_A": [[0.0, 0.01, 6.9], [2.42, 2.41, 7.43], [2.42, 9.68, 9.63], [4.84, 2.42, 9.63], [4.84, 9.68, 9.5], [2.42, 2.42, 11.88], [4.84, 4.84, 12.49], [2.42, 2.42, 15.0], [0.0, 0.0, 15.61], [0.0, 2.42, 17.82], [2.42, 0.0, 17.82], [2.42, 2.42, 17.82], [0.0, 0.0, 20.04], [2.42, 2.42, 20.65], [0.0, 0.0, 23.15], [2.42, 2.42, 23.76], [2.42, 9.62, 25.94], [4.84, 2.42, 25.82], [0.0, 0.0, 25.87], [2.43, 2.42, 28.03], [0.07, 4.5, 28.73], [0.0, 4.85, 6.9], [2.42, 7.25, 7.43], [2.42, 4.84, 9.63], [4.84, 7.26, 9.63], [4.84, 4.84, 9.5], [2.42, 7.26, 11.88], [4.84, 9.68, 12.49], [2.42, 7.26, 15.0], [0.0, 4.84, 15.61], [0.0, 7.26, 17.82], [2.42, 4.84, 17.82], [2.42, 7.26, 17.82], [0.0, 4.84, 20.04], [2.42, 7.26, 20.65], [0.0, 4.84, 23.15], [2.42, 7.26, 23.76], [2.42, 4.9, 25.95], [4.82, 7.26, 26.1], [0.0, 4.83, 25.87], [2.36, 7.26, 28.31], [0.07, 0.33, 28.73], [0.34, 5.65, 50.5], [2.14, 5.65, 50.7], [2.61, 7.26, 49.93], [4.47, 7.26, 49.83], [2.07, 7.26, 48.08], [0.21, 7.26, 48.0], [4.54, 5.65, 47.18], [2.6, 5.65, 47.15], [0.19, 5.65, 45.3], [2.12, 5.65, 45.26], [2.62, 7.26, 44.4], [4.48, 7.26, 44.37], [2.07, 7.26, 42.61], [0.2, 7.27, 42.58], [4.54, 5.65, 41.72], [2.61, 5.65, 41.68], [0.19, 5.65, 39.83], [2.12, 5.65, 39.79], [2.62, 7.26, 38.93], [4.48, 7.26, 38.9], [2.07, 7.26, 37.14], [0.2, 7.27, 37.11], [4.54, 5.65, 36.25], [2.61, 5.65, 36.21], [0.19, 5.65, 34.37], [2.13, 5.63, 34.32], [2.63, 7.26, 33.52], [4.49, 7.26, 33.46], [2.05, 7.26, 31.74], [0.19, 7.26, 31.63], [4.55, 5.62, 30.85], [2.68, 5.73, 30.82], [0.34, 8.87, 50.5], [2.14, 8.87, 50.7], [2.61, 0.81, 49.93], [4.47, 0.81, 49.83], [2.07, 0.81, 48.08], [0.21, 0.81, 48.0], [4.54, 8.88, 47.18], [2.6, 8.88, 47.15], [0.19, 8.88, 45.3], [2.12, 8.88, 45.26], [2.62, 0.81, 44.4], [4.48, 0.81, 44.37], [2.07, 0.81, 42.61], [0.2, 0.81, 42.58], [4.54, 8.88, 41.72], [2.61, 8.88, 41.68], [0.19, 8.88, 39.83], [2.12, 8.88, 39.79], [2.62, 0.81, 38.93], [4.48, 0.81, 38.9], [2.07, 0.81, 37.14], [0.2, 0.81, 37.11], [4.54, 8.88, 36.25], [2.61, 8.88, 36.21], [0.19, 8.88, 34.37], [2.13, 8.89, 34.32], [2.63, 0.82, 33.45], [4.49, 0.82, 33.47], [2.07, 0.8, 31.59], [0.19, 0.85, 31.68], [4.55, 8.9, 30.85], [2.68, 8.79, 30.82], [0.34, 2.42, 50.5], [2.14, 2.42, 50.7], [2.61, 4.04, 49.93], [4.47, 4.04, 49.83], [2.07, 4.04, 48.08], [0.21, 4.04, 48.0], [4.54, 2.42, 47.18], [2.6, 2.43, 47.15], [0.19, 2.42, 45.3], [2.12, 2.43, 45.26], [2.62, 4.04, 44.4], [4.48, 4.03, 44.37], [2.07, 4.03, 42.61], [0.2, 4.04, 42.58], [4.54, 2.43, 41.72], [2.61, 2.42, 41.68], [0.19, 2.42, 39.83], [2.12, 2.43, 39.79], [2.62, 4.04, 38.93], [4.48, 4.03, 38.9], [2.07, 4.03, 37.14], [0.2, 4.04, 37.11], [4.54, 2.43, 36.25], [2.61, 2.42, 36.21], [0.19, 2.42, 34.39], [2.12, 2.42, 34.3], [2.62, 4.03, 33.45], [4.49, 4.03, 33.47], [2.07, 4.04, 31.59], [0.19, 4.0, 31.69], [4.58, 2.42, 30.74], [2.67, 2.42, 30.63]], "relaxed_positions_A": [[0.0, 0.01, 6.9], [2.42, 2.41, 7.43], [2.42, 9.68, 9.63], [4.84, 2.42, 9.63], [4.84, 9.68, 9.5], [2.42, 2.42, 11.88], [4.84, 4.84, 12.49], [2.42, 2.42, 15.0], [0.0, 0.0, 15.61], [0.0, 2.42, 17.82], [2.42, 0.0, 17.82], [2.42, 2.42, 17.82], [0.0, 0.0, 20.04], [2.42, 2.42, 20.65], [0.0, 0.0, 23.15], [2.42, 2.42, 23.76], [2.42, 9.63, 25.94], [4.84, 2.42, 25.81], [0.0, 0.0, 25.87], [2.42, 2.42, 28.04], [0.06, 4.54, 28.71], [0.0, 4.85, 6.9], [2.42, 7.25, 7.43], [2.42, 4.84, 9.63], [4.84, 7.26, 9.63], [4.84, 4.84, 9.5], [2.42, 7.26, 11.88], [4.84, 9.68, 12.49], [2.42, 7.26, 15.0], [0.0, 4.84, 15.61], [0.0, 7.26, 17.82], [2.42, 4.84, 17.82], [2.42, 7.26, 17.82], [0.0, 4.84, 20.04], [2.42, 7.26, 20.65], [0.0, 4.84, 23.15], [2.42, 7.26, 23.76], [2.42, 4.89, 25.94], [4.83, 7.26, 26.07], [0.0, 4.84, 25.87], [2.36, 7.26, 28.31], [0.06, 0.3, 28.7], [0.35, 5.65, 50.51], [2.15, 5.65, 50.71], [2.62, 7.26, 49.94], [4.47, 7.26, 49.83], [2.07, 7.26, 48.08], [0.21, 7.26, 48.0], [4.54, 5.65, 47.19], [2.61, 5.65, 47.16], [0.2, 5.65, 45.31], [2.13, 5.65, 45.27], [2.62, 7.26, 44.41], [4.49, 7.26, 44.38], [2.07, 7.26, 42.62], [0.21, 7.26, 42.58], [4.55, 5.65, 41.72], [2.62, 5.65, 41.68], [0.2, 5.65, 39.84], [2.13, 5.65, 39.8], [2.62, 7.26, 38.94], [4.49, 7.26, 38.91], [2.07, 7.26, 37.15], [0.21, 7.26, 37.11], [4.55, 5.65, 36.25], [2.62, 5.65, 36.21], [0.2, 5.65, 34.37], [2.13, 5.63, 34.33], [2.63, 7.26, 33.52], [4.48, 7.26, 33.46], [2.04, 7.26, 31.76], [0.19, 7.26, 31.63], [4.55, 5.62, 30.86], [2.67, 5.73, 30.82], [0.35, 8.87, 50.51], [2.15, 8.87, 50.71], [2.62, 0.81, 49.94], [4.47, 0.81, 49.83], [2.07, 0.81, 48.08], [0.21, 0.81, 48.0], [4.54, 8.87, 47.19], [2.61, 8.88, 47.16], [0.2, 8.88, 45.31], [2.13, 8.88, 45.27], [2.62, 0.81, 44.41], [4.49, 0.81, 44.38], [2.07, 0.81, 42.62], [0.21, 0.81, 42.58], [4.55, 8.88, 41.72], [2.62, 8.87, 41.68], [0.2, 8.88, 39.84], [2.13, 8.88, 39.8], [2.62, 0.81, 38.94], [4.49, 0.81, 38.91], [2.07, 0.81, 37.15], [0.21, 0.81, 37.11], [4.55, 8.88, 36.25], [2.62, 8.87, 36.21], [0.2, 8.87, 34.37], [2.13, 8.89, 34.33], [2.63, 0.81, 33.44], [4.49, 0.82, 33.47], [2.07, 0.8, 31.6], [0.19, 0.85, 31.69], [4.55, 8.91, 30.86], [2.67, 8.79, 30.82], [0.35, 2.42, 50.51], [2.15, 2.42, 50.71], [2.62, 4.04, 49.94], [4.47, 4.03, 49.83], [2.07, 4.04, 48.08], [0.21, 4.04, 48.0], [4.54, 2.42, 47.19], [2.61, 2.42, 47.16], [0.2, 2.42, 45.31], [2.13, 2.43, 45.27], [2.62, 4.04, 44.41], [4.49, 4.03, 44.38], [2.07, 4.03, 42.62], [0.21, 4.04, 42.58], [4.55, 2.43, 41.72], [2.62, 2.42, 41.68], [0.2, 2.42, 39.84], [2.13, 2.43, 39.8], [2.62, 4.04, 38.94], [4.49, 4.03, 38.91], [2.07, 4.03, 37.15], [0.21, 4.04, 37.11], [4.55, 2.43, 36.25], [2.62, 2.42, 36.21], [0.2, 2.42, 34.39], [2.13, 2.42, 34.31], [2.63, 4.03, 33.44], [4.49, 4.03, 33.48], [2.07, 4.04, 31.6], [0.19, 4.0, 31.69], [4.58, 2.42, 30.76], [2.67, 2.42, 30.63]], "largest_force_eV_per_A": 0.07}, "run_times": ["structure search with the learned potential PET-MAD and D3 (138 atoms): 262 s on 16 vCPUs (AMD EPYC).", "r²SCAN+rVV10 potentials and edges of a bulk crystal in our DFT code, 2 runs (7 to 8 atoms): 5 to 9 s each on 16 vCPUs (AMD EPYC, Intel Xeon).", "HSE06 band edges of a bulk crystal in our DFT code, 2 runs (7 to 8 atoms): 7 to 8 s each on 16 vCPUs (AMD EPYC).", "r²SCAN+rVV10 relaxation of a slab in our DFT code, 3 runs (42 to 138 atoms): 33 to 227 s each on 16 vCPUs (AMD EPYC, Intel Xeon).", "r²SCAN+rVV10 single point of a slab in our DFT code, 3 runs (42 to 138 atoms): 19 to 164 s each on 16 vCPUs (AMD EPYC, Intel Xeon)."]}